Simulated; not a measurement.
{"material": "R-3m B₆As(10-11) on P4/nmm BaHCl(001)", "family": "junctions of semiconductors and insulators", "design": {"substrate": "BaHCl", "film": "B6As", "fit": 1}, "method": "One abrupt interface between two stoichiometric slabs in vacuum, at 0 K, with the film strained to the substrate. Indices are on the axes of each space group's standard setting. Each crystal was relaxed beforehand in r²SCAN+rVV10 in VASP. The learned potential PET-MAD ranked its faces and endings, and with D3 chose the arrangement, and but for magnetic metals and some other magnets set the film's thinning and inner displacements and each slab's far face, which DFT holds as they are. r²SCAN+rVV10 in our DFT code (PAW, 480 eV, dipole correction) relaxed up to 6 Å on each side of the interface, and the same atoms of each slab alone, for up to three pairs of endings. The values are those of the pair with the highest work of separation less the cost of its two cuts, which is the potential's less what the bare slabs gain in DFT. Band edges are those of the unstrained bulk crystals in HSE06, plus any spin–orbit shift from r²SCAN in VASP, lined up by the atoms' potentials in each slab's middle, and followed to the interface along any field there.", "check_against_measurements": {"summary": "The valence offsets were compared with published measurements on 103 pairs, whatever face was measured, and the conduction offsets on 40, many of them derived from measured gaps. They were 0.91 and 0.93 eV off (root mean square). Half of the valence offsets were within 0.38 eV, but 19 missed by over 1 eV, and the worst by 3.9 eV. Sorted afterwards, those with a face that is said to be made neutral by a partly filled plane, or with a warning of a field, did no better than predicting no change, and those with a gap of over 6 eV were about 1.2 eV off. The work and the dipole are unchecked. About a fifth of the library was added after this comparison: most of its magnets, ordered alloys and semimetals, every crystal of over 24 atoms, and those with Pr, Nd or a noble gas.", "properties": {"valence offset": {"bar": "missed, with a mean error in a change of 0.92 eV, against a bar of 0.35 and 1.76 for predicting no change", "least_change_taken_as_resolved": "0.95 eV"}, "conduction offset": {"bar": "missed, with a mean error in a change of 0.70 eV, against a bar of 0.35 and 1.42 for predicting no change", "least_change_taken_as_resolved": "0.95 eV"}}}, "warnings": ["Nothing tests how far the two crystals would react in time, or whether this interface could be grown. Other faces, endings or oxygen contents can give very different values."], "caution": "Some of these results are doubtful; see the notes after them.", "substrate": {"formula": "BaHCl", "space_group": "P4/nmm", "lattice_lengths_A": [4.369, 4.369, 7.188], "face": "(001)", "cells_in_the_ending": 1, "outer_planes_before_relaxing": "Cl, Ba at 1.0 Å, H₂ at 2.5 Å", "on_the_relaxed_bare_face": "each element's outermost atom lies at a depth of 0.0 Å for Cl, 1.0 Å for Ba and 2.5 Å for H", "hse06_gap_eV": 4.43, "r2scan_rvv10_gap_without_spin_orbit_coupling_eV": 3.65, "spin_orbit_coupling_included": true, "bare_ionisation_energy_eV": 6.41, "bare_electron_affinity_eV": 1.97}, "film": {"formula": "B6As", "space_group": "R-3m", "lattice_lengths_A": [6.13, 6.13, 11.879], "face": "(10-11)", "cells_in_the_ending": 1, "outer_planes_before_relaxing": "As, B₂ at 0.5 Å, B₂ at 1.1 Å, B₄ at 1.9 Å", "on_the_relaxed_bare_face": "each element's outermost atom lies at a depth of 0.0 Å for As and 0.9 Å for B", "note": "The lattice lengths are the unstrained crystal's, and the bare levels the strained film's.", "hse06_gap_eV": 3.39, "r2scan_rvv10_gap_without_spin_orbit_coupling_eV": 2.84, "spin_orbit_coupling_included": true, "bare_ionisation_energy_eV": 7.01, "bare_electron_affinity_eV": 3.62}, "fit": "3 cells of B₆As(10-11) on 4 of BaHCl(001), with [10-1-2] along [100], in 76.4 Å² and 240 atoms; the film is strained by +0.7% and −5.0% in the plane and +1.2% along its normal", "values": {"valence_offset_eV": 1.0, "conduction_offset_eV": -0.04, "work_of_separation_J_per_m2": 0.7, "shortest_distance_across_A": 1.9, "interface_dipole_eV": 1.6, "alignment": "between types I and II, as the two conduction edges are nearly level"}, "standard_errors": {}, "definitions": {"valence_offset_eV": "The film's valence edge less the substrate's.", "conduction_offset_eV": "The film's conduction edge less the substrate's.", "work_of_separation_J_per_m2": "The energy to part the interface into two relaxed slabs, with the film still strained.", "shortest_distance_across_A": "The shortest distance between an atom of the substrate and one of the film.", "interface_dipole_eV": "How far joining raises the film's levels against the substrate's, from where a common vacuum level puts them."}, "search": ["the learned potential PET-MAD, with D3's dispersion, relaxed 32 placings, and has a work of separation of 0.89 J/m² for this one", "BaHCl ends, before relaxing and in one cell of its face, in Cl, Ba at 1.0 Å, H₂ at 2.5 Å", "B₆As ends, before relaxing and in one cell of its face, in As, B₂ at 0.5 Å, B₂ at 1.1 Å, B₄ at 1.9 Å"], "other_endings": [], "bonding": "shortest distance across 1.90 Å (B–Cl, the film's atom first); contacts within 1.17 times their covalent radii and 0.7 Å of both atoms' shortest: B–Cl 2.6 per nm² at 1.90 Å, As–Ba 5.2 per nm² at 3.37–3.76 Å", "structure": {"cell_A": [[-8.738, 0.0, 0.0], [-4.369, -8.738, 0.0], [0.0, 0.0, 53.76]], "symbols": "Cl Ba H H Ba Cl Cl Ba H H Ba Cl Cl Ba H H Ba Cl Cl Ba H H Ba Cl Cl Ba H H Ba Cl Cl Ba H H Ba Cl Cl Ba H H Ba Cl Cl Ba H H Ba Cl Cl Ba H H Ba Cl Cl Ba H H Ba Cl Cl Ba H H Ba Cl Cl Ba H H Ba Cl As B B B B B B B B B B B B As As B B B B B B B B B B B B As As B B B B B B B B B B B B As As B B B B B B B B B B B B As As B B B B B B B B B B B B As As B B B B B B B B B B B B As As B B B B B B B B B B B B As As B B B B B B B B B B B B As As B B B B B B B B B B B B As As B B B B B B B B B B B B As As B B B B B B B B B B B B As As B B B B B B B B B B B B As", "substrate_atoms": 72, "positions_from_the_learned_potential_A": [[-6.55, -4.37, 6.65], [-8.74, -2.18, 7.69], [-8.74, -4.37, 9.19], [-6.56, -2.19, 9.19], [-6.56, -4.37, 10.67], [-8.74, -2.18, 11.67], [-6.55, -4.37, 13.87], [-8.74, -2.18, 14.86], [-8.74, -4.37, 16.36], [-6.55, -2.18, 16.36], [-6.55, -4.37, 17.86], [-8.74, -2.18, 18.85], [-6.55, -4.37, 21.06], [-8.73, -2.26, 22.03], [-8.67, -4.37, 23.86], [-6.68, -2.32, 23.6], [-6.4, -4.36, 25.45], [-1.12, -1.83, 27.05], [-2.18, -4.37, 6.65], [-4.37, -2.18, 7.69], [-4.37, -4.37, 9.19], [-2.19, -2.19, 9.19], [-2.19, -4.37, 10.67], [-4.37, -2.18, 11.67], [-2.18, -4.37, 13.87], [-4.37, -2.18, 14.86], [-4.37, -4.37, 16.36], [-2.18, -2.18, 16.36], [-2.18, -4.37, 17.86], [-4.37, -2.18, 18.85], [-2.18, -4.37, 21.06], [-4.38, -2.2, 22.15], [-4.38, -4.37, 23.51], [-2.06, -2.22, 23.51], [-2.26, -4.37, 25.12], [-4.3, -2.08, 25.37], [-6.55, -8.74, 6.65], [-8.74, -6.55, 7.69], [-4.37, -0.0, 9.19], [-6.56, -6.56, 9.19], [-6.56, -8.74, 10.67], [-8.74, -6.55, 11.67], [-2.18, 0.0, 13.87], [-8.74, -6.55, 14.86], [-4.37, 0.0, 16.36], [-6.55, -6.55, 16.36], [-2.18, 0.0, 17.86], [-8.74, -6.55, 18.85], [-2.18, 0.0, 21.06], [-8.73, -6.48, 22.03], [-8.78, -8.58, 23.47], [-6.68, -6.43, 23.59], [-6.6, -8.66, 24.88], [-9.86, -6.91, 27.05], [-10.92, -8.74, 6.65], [-4.37, -6.55, 7.69], [-8.74, -0.0, 9.19], [-10.93, -6.56, 9.19], [-10.93, -8.74, 10.67], [-4.37, -6.55, 11.67], [-6.55, 0.0, 13.87], [-4.37, -6.55, 14.86], [0.0, 0.0, 16.36], [-10.92, -6.55, 16.36], [-6.55, 0.0, 17.86], [-4.37, -6.55, 18.85], [-6.55, 0.0, 21.06], [-4.38, -6.54, 22.15], [-8.78, -0.17, 23.47], [-10.8, -6.52, 23.51], [-6.6, -0.08, 24.88], [-4.3, -6.65, 25.37], [-4.92, -1.46, 47.11], [-1.48, -1.46, 46.13], [-8.55, -1.46, 46.06], [-0.63, -0.02, 45.72], [-9.37, -2.9, 45.73], [-2.16, -2.42, 44.86], [-2.16, -0.5, 44.85], [-7.88, -0.53, 44.76], [-7.88, -2.39, 44.76], [-9.4, -2.83, 43.96], [-0.66, -0.09, 43.96], [-1.57, -1.46, 43.5], [-8.54, -1.46, 43.26], [-5.02, -1.46, 42.78], [-2.81, -1.46, 41.94], [-8.04, -1.46, 41.5], [-6.25, -1.46, 41.24], [-2.8, -3.02, 40.78], [-7.16, -8.64, 40.78], [-8.69, -2.38, 39.99], [-8.7, -0.54, 40.0], [-10.05, -3.45, 39.84], [-5.68, -8.21, 39.84], [-7.21, -8.63, 39.06], [-2.85, -3.02, 39.06], [-8.13, -1.46, 38.6], [-6.35, -1.46, 38.33], [-2.83, -1.46, 37.9], [-9.36, -1.46, 37.03], [-5.85, -1.46, 36.6], [-4.06, -1.46, 36.33], [-9.35, -3.02, 35.87], [-4.97, -8.64, 35.87], [-6.51, -8.21, 35.09], [-2.14, -3.45, 35.09], [-3.5, -0.54, 34.93], [-3.5, -2.38, 34.93], [-5.02, -8.63, 34.15], [-9.4, -3.02, 34.15], [-5.95, -1.46, 33.69], [-4.16, -1.46, 33.42], [-9.37, -1.46, 32.98], [-7.15, -1.45, 32.12], [-3.62, -1.41, 31.72], [-1.86, -1.53, 31.42], [-2.72, -0.11, 30.93], [-2.84, -2.83, 30.97], [-4.36, -2.27, 30.33], [-4.28, -0.38, 30.19], [-1.3, -0.67, 30.04], [-1.38, -2.51, 29.99], [-3.11, -2.86, 29.23], [-2.76, -0.08, 29.16], [-4.02, -1.39, 28.83], [-2.09, -1.59, 28.65], [-6.28, -1.44, 27.99], [-9.29, -4.38, 47.11], [-5.84, -4.37, 46.13], [-4.18, -4.37, 46.06], [-5.0, -2.93, 45.72], [-5.01, -5.81, 45.73], [-6.53, -5.33, 44.86], [-6.53, -3.41, 44.85], [-3.51, -3.44, 44.76], [-3.51, -5.3, 44.76], [-5.03, -5.74, 43.96], [-5.03, -3.01, 43.96], [-5.94, -4.37, 43.5], [-4.17, -4.38, 43.26], [-9.39, -4.37, 42.78], [-7.18, -4.37, 41.94], [-3.67, -4.37, 41.5], [-10.62, -4.37, 41.24], [-7.17, -5.94, 40.78], [-7.16, -2.81, 40.78], [-4.32, -5.29, 39.99], [-4.33, -3.45, 40.0], [-5.68, -6.36, 39.84], [-5.68, -2.38, 39.84], [-7.21, -2.81, 39.06], [-7.22, -5.93, 39.06], [-3.76, -4.37, 38.6], [-10.72, -4.37, 38.33], [-7.2, -4.37, 37.9], [-4.99, -4.37, 37.03], [-10.22, -4.37, 36.6], [-8.43, -4.37, 36.33], [-4.99, -5.94, 35.87], [-4.97, -2.81, 35.87], [-6.51, -2.38, 35.09], [-6.51, -6.37, 35.09], [-7.87, -3.45, 34.93], [-7.86, -5.29, 34.93], [-5.02, -2.81, 34.15], [-5.03, -5.93, 34.15], [-10.32, -4.37, 33.69], [-8.53, -4.37, 33.42], [-5.05, -4.37, 33.04], [-2.86, -4.37, 32.16], [-8.05, -4.37, 31.64], [-6.31, -4.37, 31.52], [-7.18, -3.01, 30.96], [-7.18, -5.74, 30.96], [-8.62, -5.28, 29.99], [-8.62, -3.46, 29.99], [-5.63, -3.39, 30.28], [-5.63, -5.35, 30.28], [-6.94, -5.79, 29.19], [-6.94, -2.95, 29.19], [-7.74, -4.37, 28.75], [-5.92, -4.37, 28.86], [-3.79, -4.37, 28.04], [-4.92, -7.29, 47.11], [-10.21, -7.28, 46.13], [-8.55, -7.29, 46.06], [-9.37, -5.85, 45.72], [-9.37, -8.73, 45.73], [-10.9, -8.24, 44.86], [-10.9, -6.33, 44.85], [-7.88, -6.36, 44.76], [-7.88, -8.22, 44.76], [-9.4, -8.65, 43.96], [-9.4, -5.92, 43.96], [-10.31, -7.29, 43.5], [-8.54, -7.29, 43.26], [-5.02, -7.28, 42.78], [-11.55, -7.29, 41.94], [-8.04, -7.29, 41.5], [-6.25, -7.29, 41.24], [-7.17, -0.11, 40.78], [-11.53, -5.72, 40.78], [-8.69, -8.21, 39.99], [-8.7, -6.37, 40.0], [-5.68, -0.54, 39.84], [-10.05, -5.29, 39.84], [-11.58, -5.72, 39.06], [-7.22, -0.11, 39.06], [-8.13, -7.28, 38.6], [-6.35, -7.28, 38.33], [-11.57, -7.28, 37.9], [-9.36, -7.29, 37.03], [-5.85, -7.29, 36.6], [-4.06, -7.29, 36.33], [-4.99, -0.11, 35.87], [-9.34, -5.72, 35.87], [-10.87, -5.29, 35.09], [-6.51, -0.54, 35.09], [-3.5, -6.36, 34.93], [-12.23, -8.21, 34.93], [-9.39, -5.72, 34.15], [-5.03, -0.11, 34.15], [-5.95, -7.28, 33.69], [-4.16, -7.28, 33.42], [-9.37, -7.28, 32.98], [-7.15, -7.3, 32.12], [-12.36, -7.33, 31.71], [-10.6, -7.22, 31.42], [-11.58, -5.92, 30.97], [-11.46, -8.63, 30.93], [-4.28, -8.36, 30.18], [-4.36, -6.47, 30.33], [-10.11, -6.24, 29.99], [-10.04, -8.08, 30.04], [-11.5, -8.67, 29.16], [-3.1, -5.88, 29.23], [-4.02, -7.35, 28.83], [-10.82, -7.15, 28.65], [-6.28, -7.31, 27.99]], "relaxed_positions_A": [[-6.55, -4.37, 6.65], [-8.74, -2.18, 7.69], [-8.74, -4.37, 9.19], [-6.56, -2.19, 9.19], [-6.56, -4.37, 10.67], [-8.74, -2.18, 11.67], [-6.55, -4.37, 13.87], [-8.74, -2.18, 14.86], [-8.74, -4.37, 16.36], [-6.55, -2.18, 16.36], [-6.55, -4.37, 17.86], [-8.74, -2.18, 18.85], [-6.55, -4.37, 21.06], [-8.72, -2.26, 21.98], [-8.64, -4.37, 23.88], [-6.66, -2.33, 23.55], [-6.34, -4.37, 25.26], [-1.15, -1.83, 27.08], [-2.18, -4.37, 6.65], [-4.37, -2.18, 7.69], [-4.37, -4.37, 9.19], [-2.19, -2.19, 9.19], [-2.19, -4.37, 10.67], [-4.37, -2.18, 11.67], [-2.18, -4.37, 13.87], [-4.37, -2.18, 14.86], [-4.37, -4.37, 16.36], [-2.18, -2.18, 16.36], [-2.18, -4.37, 17.86], [-4.37, -2.18, 18.85], [-2.18, -4.37, 21.06], [-4.36, -2.18, 22.12], [-4.38, -4.37, 23.48], [-2.02, -2.22, 23.5], [-2.26, -4.37, 25.07], [-4.29, -2.07, 25.38], [-6.55, -8.74, 6.65], [-8.74, -6.55, 7.69], [-4.37, -0.0, 9.19], [-6.56, -6.56, 9.19], [-6.56, -8.74, 10.67], [-8.74, -6.55, 11.67], [-2.18, 0.0, 13.87], [-8.74, -6.55, 14.86], [-4.37, 0.0, 16.36], [-6.55, -6.55, 16.36], [-2.18, 0.0, 17.86], [-8.74, -6.55, 18.85], [-2.18, 0.0, 21.06], [-8.72, -6.48, 21.98], [-8.76, -8.55, 23.46], [-6.66, -6.41, 23.55], [-6.58, -8.66, 24.84], [-9.88, -6.91, 27.08], [-10.92, -8.74, 6.65], [-4.37, -6.55, 7.69], [-8.74, -0.0, 9.19], [-10.93, -6.56, 9.19], [-10.93, -8.74, 10.67], [-4.37, -6.55, 11.67], [-6.55, 0.0, 13.87], [-4.37, -6.55, 14.86], [0.0, 0.0, 16.36], [-10.92, -6.55, 16.36], [-6.55, 0.0, 17.86], [-4.37, -6.55, 18.85], [-6.55, 0.0, 21.06], [-4.36, -6.56, 22.12], [-8.76, -0.19, 23.46], [-10.76, -6.52, 23.5], [-6.58, -0.08, 24.84], [-4.29, -6.67, 25.38], [-4.97, -1.46, 47.16], [-1.53, -1.46, 46.18], [-8.6, -1.46, 46.11], [-0.69, -0.02, 45.77], [-9.43, -2.9, 45.77], [-2.21, -2.42, 44.9], [-2.21, -0.5, 44.9], [-7.93, -0.53, 44.81], [-7.93, -2.39, 44.81], [-9.46, -2.82, 44.01], [-0.72, -0.09, 44.01], [-1.63, -1.46, 43.54], [-8.59, -1.46, 43.31], [-5.07, -1.46, 42.83], [-2.86, -1.46, 41.99], [-8.09, -1.46, 41.55], [-6.3, -1.46, 41.29], [-2.86, -3.02, 40.83], [-7.21, -8.63, 40.83], [-8.75, -2.38, 40.04], [-8.75, -0.54, 40.04], [-10.11, -3.45, 39.89], [-5.74, -8.2, 39.89], [-7.26, -8.63, 39.1], [-2.9, -3.02, 39.11], [-8.19, -1.46, 38.65], [-6.4, -1.46, 38.38], [-2.89, -1.46, 37.94], [-9.41, -1.46, 37.08], [-5.9, -1.46, 36.65], [-4.11, -1.46, 36.38], [-9.41, -3.02, 35.92], [-5.03, -8.63, 35.92], [-6.56, -8.21, 35.14], [-2.2, -3.45, 35.14], [-3.55, -0.54, 34.98], [-3.55, -2.38, 34.98], [-5.07, -8.63, 34.2], [-9.45, -3.02, 34.2], [-6.0, -1.46, 33.74], [-4.21, -1.46, 33.47], [-9.42, -1.46, 33.03], [-7.21, -1.44, 32.17], [-3.66, -1.42, 31.76], [-1.91, -1.51, 31.47], [-2.77, -0.1, 30.98], [-2.88, -2.83, 31.02], [-4.39, -2.27, 30.36], [-4.32, -0.39, 30.21], [-1.34, -0.65, 30.08], [-1.43, -2.5, 30.03], [-3.13, -2.87, 29.26], [-2.81, -0.07, 29.19], [-4.03, -1.4, 28.85], [-2.12, -1.58, 28.69], [-6.33, -1.44, 27.99], [-9.34, -4.37, 47.16], [-5.9, -4.37, 46.18], [-4.23, -4.37, 46.11], [-5.06, -2.93, 45.77], [-5.06, -5.81, 45.77], [-6.58, -5.33, 44.9], [-6.58, -3.41, 44.9], [-3.56, -3.44, 44.81], [-3.56, -5.3, 44.81], [-5.09, -5.74, 44.01], [-5.09, -3.01, 44.01], [-6.0, -4.37, 43.54], [-4.22, -4.37, 43.31], [-9.44, -4.37, 42.83], [-7.23, -4.37, 41.99], [-3.72, -4.37, 41.55], [-10.67, -4.37, 41.29], [-7.23, -5.94, 40.83], [-7.21, -2.81, 40.83], [-4.38, -5.29, 40.04], [-4.38, -3.45, 40.04], [-5.74, -6.36, 39.89], [-5.74, -2.38, 39.89], [-7.26, -2.81, 39.1], [-7.27, -5.93, 39.11], [-3.82, -4.37, 38.65], [-10.77, -4.37, 38.38], [-7.26, -4.37, 37.94], [-5.04, -4.37, 37.08], [-10.27, -4.37, 36.65], [-8.48, -4.37, 36.38], [-5.04, -5.94, 35.92], [-5.03, -2.81, 35.92], [-6.56, -2.38, 35.14], [-6.56, -6.36, 35.14], [-7.92, -3.45, 34.98], [-7.92, -5.29, 34.98], [-5.07, -2.81, 34.2], [-5.08, -5.93, 34.2], [-10.37, -4.37, 33.74], [-8.58, -4.37, 33.47], [-5.09, -4.37, 33.09], [-2.91, -4.37, 32.19], [-8.09, -4.37, 31.7], [-6.35, -4.37, 31.57], [-7.22, -3.0, 31.01], [-7.22, -5.74, 31.01], [-8.68, -5.29, 30.08], [-8.68, -3.45, 30.08], [-5.67, -3.38, 30.32], [-5.67, -5.36, 30.32], [-6.97, -5.81, 29.23], [-6.97, -2.93, 29.22], [-7.73, -4.37, 28.92], [-5.92, -4.37, 28.9], [-3.82, -4.37, 28.06], [-4.97, -7.29, 47.16], [-10.27, -7.28, 46.18], [-8.6, -7.28, 46.11], [-9.42, -5.84, 45.77], [-9.43, -8.72, 45.77], [-10.95, -8.24, 44.9], [-10.95, -6.32, 44.9], [-7.93, -6.36, 44.81], [-7.93, -8.21, 44.81], [-9.46, -8.65, 44.01], [-9.45, -5.92, 44.01], [-10.36, -7.28, 43.54], [-8.59, -7.29, 43.31], [-5.07, -7.28, 42.83], [-11.6, -7.29, 41.99], [-8.09, -7.29, 41.55], [-6.3, -7.29, 41.29], [-7.23, -0.11, 40.83], [-11.58, -5.72, 40.83], [-8.75, -8.21, 40.04], [-8.75, -6.36, 40.04], [-5.74, -0.54, 39.89], [-10.1, -5.29, 39.89], [-11.63, -5.72, 39.1], [-7.27, -0.11, 39.11], [-8.19, -7.28, 38.65], [-6.4, -7.28, 38.38], [-11.62, -7.28, 37.94], [-9.41, -7.29, 37.08], [-5.9, -7.29, 36.65], [-4.11, -7.29, 36.38], [-5.04, -0.11, 35.92], [-9.4, -5.72, 35.92], [-10.93, -5.29, 35.14], [-6.56, -0.54, 35.14], [-3.55, -6.36, 34.98], [-12.29, -8.2, 34.98], [-9.44, -5.72, 34.2], [-5.08, -0.11, 34.2], [-6.0, -7.28, 33.74], [-4.21, -7.28, 33.47], [-9.42, -7.28, 33.03], [-7.21, -7.3, 32.17], [-12.4, -7.32, 31.76], [-10.65, -7.23, 31.47], [-11.62, -5.92, 31.02], [-11.51, -8.64, 30.98], [-4.32, -8.35, 30.21], [-4.39, -6.47, 30.36], [-10.16, -6.24, 30.03], [-10.07, -8.09, 30.08], [-11.55, -8.68, 29.19], [-3.13, -5.87, 29.26], [-4.03, -7.35, 28.85], [-10.85, -7.17, 28.69], [-6.33, -7.31, 27.99]], "largest_force_eV_per_A": 0.043}, "notes_on_the_results": {"warnings": ["Alone, the slab of B₆As has states deep in its gap, as a face that isn't fully reconstructed does. Its bare levels, the dipole and the work may therefore be far from a real surface's, and so may the line-up where the crystals hardly bond.", "The joined cell has next to no gap in r²SCAN, so the offsets depend on how the states there are filled.", "The joined cell has rearranged, moving an atom of Cl in BaHCl by 1.6 Å, and another search could end elsewhere.", "The crystals have begun to react or mix, and the values include that. These atoms have lost at least half of their shortest bonds to their own crystal, and are bonded to the other: 2 Cl of BaHCl (from Ba to B)."]}, "run_times": ["structure search with the learned potential PET-MAD and D3 (240 atoms): 660 s on 16 vCPUs (AMD EPYC).", "r²SCAN+rVV10 potentials and edges of a bulk crystal in our DFT code, 2 runs (6 to 14 atoms): 5 to 6 s each on 16 vCPUs (AMD EPYC).", "HSE06 band edges of a bulk crystal in our DFT code, 2 runs (6 to 14 atoms): 6 to 7 s each on 16 vCPUs (AMD EPYC).", "r²SCAN+rVV10 relaxation of a slab in our DFT code, 3 runs (72 to 240 atoms): 27 to 1,614 s each on 16 vCPUs (AMD EPYC).", "r²SCAN+rVV10 single point of a slab in our DFT code, 3 runs (72 to 240 atoms): 44 to 432 s each on 16 vCPUs (AMD EPYC)."]}